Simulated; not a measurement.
{"film": "amorphous Ga–Zn oxide (Ga:Zn = 5:1)", "defect": "an oxygen vacancy", "series": "Oxygen vacancies in amorphous Ga–Zn oxide (Ga:Zn = 5:1), from site to site", "method": "Plane-wave PAW DFT in our DFT code, at the one k-point (¼, ¼, ¼) and at the film's own fixed lattice. r²SCAN found the structures, with the middle of a smooth cutoff at 330 eV in the searches and then at 540 eV. HSE06, DD-PBE0 and HISS are single points at those structures, at 510 eV. DD-PBE0 has 1/ε∞ = 0.309 of exact exchange, by the film's calculated ε∞, and HISS is a double range-separated hybrid. An even number of electrons was relaxed without spin, and then tested for a lower magnetic state in r²SCAN, but in the hybrids only at saddles with a narrow gap. \"HSE06, relaxed\" is no single point, but has each structure converged again in HSE06. At each charge DFT relaxed starting structures about the site, and for a full shell that stayed there a learned potential proposed more. The lowest form at the site was taken, which needn't be the lowest in the cell. Where hops were searched, it then settled, step by step, into any lower minimum that it reaches with its electrons kept, either over less than 0.2 eV or, if that minimum is no hop away, by a way no higher than its lowest hop. Values are for the settled form unless they say otherwise. A vacancy lies at that O site of the perfect film which is left over when all O are matched to those by the least movement, so it can move while trapped electrons stay on some of the same metals. An ionised one often settles at another site, and its main level then includes that move. Annealing, which wasn't done, would let an ionised one find lower sites and the glass close up further about it, and so raise its levels. A hop moves an O or H by over 1.5 Å to another site, or changes what an H is bonded to. It keeps any trapped electrons at every minimum and saddle on its way, and in r²SCAN has a barrier back of at least 0.15 eV. Its barrier is r²SCAN's highest saddle over the start, with no zero-point energy or correction for images. Where it has several, those within 0.1 eV of that one were tested too, and some lower ones, as where its prefactor is large. Its rate adds the waiting time over any of them that lengthens the wait by a quarter or more in some method. An untested one may still be the slowest. A rate is along that one way, and counts no time in any minimum but the start. A hop's end may fall further. A single hop may be undone, so these aren't the activation energies of diffusion. Climbing-image nudged elastic bands (NEBs) ran towards the likeliest neighbouring minima. A saddle was sought at each hump, and any that converged was relaxed down both sides, until saddles, or NEBs with no hump, joined the two ends, or a few rounds had run. The lowest hops found are given, with each sort of end in turn. Rates are from harmonic transition-state theory with quantum modes and no thermal expansion, times Skodje and Truhlar's tunnelling factor for a parabolic barrier. A prefactor is one saddle's rate divided by exp(−barrier/kT), so it includes the zero-point energy, which the barrier leaves out. Every method's rate has r²SCAN's prefactor, in which any other mode within 15 cm⁻¹ of zero counts as 15. The modes are the whole cell's, at the lower cutoff. Structures and charges are r²SCAN's. In, Ga and Zn count as bonded to O within 2.65, 2.35 and 2.5 Å, and to H within 2.45, 2.2 and 2.25. A bond to O is broken or made if it passes that by 0.15 Å on both sides. Coordinates are in Å from the O, the vacant site, the H or the middle of two H.", "film's_making": "The film is modelled by 8 cubic, periodic and stoichiometric cells of 174 atoms, with no surface and no hydrogen of their own. A learned potential cooled each from a melt, at 10 K/ps from 1,900 to 700 K, at no pressure. r²SCAN relaxed the cells to zero pressure, though a cube keeps a shear stress of about 1 GPa, and aged them: it put a vacancy (neutral, and +2) or a proton at each O, or a hydride beside each metal atom, relaxed, undid that and relaxed again, and kept any form that was over 0.04 eV lower with no O–O or metal–metal bond. A wider search can still find lower ones. A sputtered or ALD film isn't made so, and its structure may differ.", "known_errors": "At 34 sites r²SCAN's search was repeated with twice the effort and another seed. Of their 50 lowest barriers, 37 stayed within 0.05 eV. The rest moved by a median of 24%, and three several-fold, mostly as the defect began in another form. At the full cutoff and with opposite finite differences, 12 hops' r²SCAN prefactors moved by 0.08 of a decade (root mean square; 20%), but the harmonic approximation itself wasn't tested. Converged again in cells eight times as large, in r²SCAN at the lower cutoff, 61 barriers moved by 0.10 eV (root mean square; 12% of their mean), and most where the defect rearranges the film widely. Nine more had saddles whose filled level lay over r²SCAN's conduction edge or within 0.3 eV of it, and at least four of those ionised. Even with their electrons kept at the defect, the nine fell by 25% on average (17% in HSE06 at those structures), and two by over 75%. At the same structures, 31 r²SCAN barriers differed in VASP by 0.05 eV (root mean square; 6%). Against the RPA at the same structures, 36 barriers of defects with H were on average 12% lower in r²SCAN, and 7 to 8% in HSE06 and DD-PBE0, while HISS's scattered by 12%. For 24 of bare vacancies, the root mean square difference was 5% in HSE06 and DD-PBE0, 10% in r²SCAN and 14% in HISS. ", "lab_check": "We found no measured barrier or rate that is known to be this defect's, so these values are unchecked. Models of films' anneals and transistors' drift that were built on like calculations have missed their tests against measurements.", "cell": {"atoms": "Ga60 Zn12 O102", "side_Å": 12.83, "film's_density_g/cm³": 5.2}, "site": "cell 3, site 92 (Ga3), an O that was chosen at random, apart from its cell's others", "charges": [{"charge": "+2", "start": {"vacant_O_site_in_the_perfect_film,_which_isn't_the_chosen_one": {"its_metals_(and_how_many_O_each_has)": "Ga at 1.78 Å (4 O), Ga at 1.99 Å (6 O), Ga at 2.09 Å (5 O)", "Bader_charge_e": -1.3, "electron's_potential_energy_over_the_mean_at_O_eV": 0.39}}, "search": "18 relaxations at neighbouring places, 75 NEBs and 79 saddles", "hops": [{"hop": "the vacancy moves", "saddles_on_the_way": 2, "at_the_highest": "a rearrangement on the way", "film's_change": {"furthest_move": "O by 2.07 Å", "move_over_0.5_Å": "10 O, 2 Zn and 6 Ga", "bonds_broken": "7 Ga–O and 2 Zn–O", "bonds_made": "6 Ga–O and 4 Zn–O"}, "saddle": {"its_unstable_mode_moves_most": "Zn", "moving_O's_metals": "Ga at 1.87 Å (4 O), Ga at 1.89 Å (5 O), Ga at 2.23 Å (5 O)", "atoms_within_3.5_Å_of_the_moving_O_xyz": "O 0.00 0.00 0.00; Ga 1.79 -0.45 -0.27; Ga -1.13 0.01 -1.51; Ga 0.66 1.64 1.37; Zn -2.09 -1.40 0.74; O 2.32 0.81 1.04; O 0.16 1.04 -2.59; O -2.22 -1.47 -1.11; O -0.65 1.24 2.61; O 0.08 3.00 0.24; O 2.08 -2.24 -0.20; O -2.31 1.48 -1.81; O 2.75 0.18 -1.80; O 0.82 -1.93 -2.59; O 0.85 -1.10 3.07", "imaginary_wavenumber_cm⁻¹": 56}, "end": {"metals_about_the_emptied_site": "Ga2Zn"}, "end_over_the_start_eV": {"r²SCAN": 0.2, "HSE06": 0.23, "DD-PBE0": 0.23, "HISS": 0.15}, "barrier_eV": {"r²SCAN": 0.58, "HSE06": 0.66, "DD-PBE0": 0.72, "HISS": 0.77, "HSE06, relaxed": 0.66}, "barrier's_range_across_methods": {"eV": 0.19, "percent_of_their_mean": 28}, "zero-point_change_eV": -0.06, "other_saddles_that_slow_it": [{"over_r²SCAN's_highest_eV": {"r²SCAN": -0.03, "HSE06": -0.08, "DD-PBE0": -0.16, "HISS": -0.3}, "imaginary_wavenumber_cm⁻¹": 44, "zero-point_change_eV": -0.02, "prefactor_THz": {"100 °C": 18.0, "250 °C": 19.0, "400 °C": 19.0}}], "rates": {"100 °C": {"prefactor_THz": 28.0, "log10_of_the_rate_per_second": {"r²SCAN": 5.5, "HSE06": 4.5, "DD-PBE0": 3.8, "HISS": 3.1, "HSE06, relaxed": 4.4}, "range_in_decades": 2.4}, "250 °C": {"prefactor_THz": 21.0, "log10_of_the_rate_per_second": {"r²SCAN": 7.6, "HSE06": 6.9, "DD-PBE0": 6.4, "HISS": 5.9, "HSE06, relaxed": 6.9}, "range_in_decades": 1.6}, "400 °C": {"prefactor_THz": 19.0, "log10_of_the_rate_per_second": {"r²SCAN": 8.8, "HSE06": 8.2, "DD-PBE0": 7.9, "HISS": 7.5, "HSE06, relaxed": 8.2}, "range_in_decades": 1.2}}, "notes": ["At the end, relaxing in HSE06 led to another structure, with a move of 1.4 Å, so that has no value.", "Its rates count the other saddle given too, while the barrier and the prefactor beside them are those of r²SCAN's highest alone. A height over it is from single points at both saddles, as the search left them, with spin tested only at a narrow gap. Relaxed HSE06 takes HSE06's."]}, {"hop": "the vacancy moves", "saddles_on_the_way": 2, "film's_change": {"furthest_move": "O by 2.00 Å", "move_over_0.5_Å": "8 O, 2 Zn and 5 Ga", "bonds_broken": "5 Ga–O and 2 Zn–O", "bonds_made": "8 Ga–O and 2 Zn–O"}, "saddle": {"its_unstable_mode_moves_most": "Ga", "moving_O's_metals": "Ga at 1.84 Å (5 O), Zn at 1.92 Å (4 O), Ga at 2.01 Å (5 O)", "atoms_within_3.5_Å_of_the_moving_O_xyz": "O 0.00 0.00 0.00; Ga 0.31 0.23 -1.80; Zn 0.64 0.37 1.77; Ga 0.18 -2.00 0.06; Ga -2.26 0.87 -0.55; O 0.35 -1.53 1.96; O -0.07 -1.74 -1.85; O -1.54 0.69 -2.22; O 2.28 1.80 -0.14; O -2.89 -0.48 0.45; O -1.84 2.54 0.15; O 0.65 2.08 -2.34; Zn -2.14 -1.74 1.76; O -1.34 -2.97 0.40; O -0.31 1.80 2.78; O 1.75 -0.20 -2.89", "imaginary_wavenumber_cm⁻¹": 133}, "end": {"metals_about_the_emptied_site": "Ga3"}, "end_over_the_start_eV": {"r²SCAN": 0.48, "HSE06": 0.67, "DD-PBE0": 0.81, "HISS": 1.05, "HSE06, relaxed": 0.67}, "barrier_eV": {"r²SCAN": 0.98, "HSE06": 1.14, "DD-PBE0": 1.26, "HISS": 1.46, "HSE06, relaxed": 1.14}, "barrier's_range_across_methods": {"eV": 0.48, "percent_of_their_mean": 40}, "zero-point_change_eV": -0.11, "rates": {"100 °C": {"prefactor_THz": 1300.0, "log10_of_the_rate_per_second": {"r²SCAN": 1.8, "HSE06": -0.3, "DD-PBE0": -1.9, "HISS": -4.6, "HSE06, relaxed": -0.3}, "range_in_decades": 6.5}, "250 °C": {"prefactor_THz": 780.0, "log10_of_the_rate_per_second": {"r²SCAN": 5.4, "HSE06": 3.9, "DD-PBE0": 2.8, "HISS": 0.8, "HSE06, relaxed": 3.9}, "range_in_decades": 4.6}, "400 °C": {"prefactor_THz": 640.0, "log10_of_the_rate_per_second": {"r²SCAN": 7.4, "HSE06": 6.3, "DD-PBE0": 5.4, "HISS": 3.9, "HSE06, relaxed": 6.3}, "range_in_decades": 3.6}}}, {"hop": "the vacancy moves", "saddles_on_the_way": 6, "at_the_highest": "a rearrangement on the way", "film's_change": {"furthest_move": "Zn by 2.03 Å", "move_over_0.5_Å": "4 Zn, 17 O and 17 Ga", "bonds_broken": "11 Ga–O and 4 Zn–O", "bonds_made": "12 Ga–O and 6 Zn–O"}, "saddle": {"its_unstable_mode_moves_most": "O", "moving_O's_metals": "Ga at 1.93 Å (4 O), Ga at 1.97 Å (4 O), Ga at 2.21 Å (4 O), Ga at 2.29 Å (4 O)", "atoms_within_3.5_Å_of_the_moving_O_xyz": "O 0.00 0.00 0.00; Ga 0.95 -1.65 -0.32; Ga -0.03 1.19 1.57; Ga -2.17 -0.39 -0.01; Ga 1.47 1.46 -0.97; O 0.18 2.68 -0.67; O -0.14 -0.10 2.92; O -1.57 2.16 1.31; O 2.65 -1.44 0.50; O -2.23 -1.97 -0.83; O 1.65 1.86 1.86; O 0.12 -3.13 0.36; O 1.46 0.97 -2.70; O 1.77 -1.86 -1.95; O -2.59 -0.85 1.79; Zn 3.13 0.45 1.45", "imaginary_wavenumber_cm⁻¹": 100}, "end": {"metals_about_the_emptied_site": "Ga3Zn"}, "end_over_the_start_eV": {"r²SCAN": 1.09, "HSE06": 1.29, "DD-PBE0": 1.45, "HISS": 1.66, "HSE06, relaxed": 1.29}, "barrier_eV": {"r²SCAN": 1.34, "HSE06": 1.55, "DD-PBE0": 1.72, "HISS": 1.97, "HSE06, relaxed": 1.56}, "barrier's_range_across_methods": {"eV": 0.63, "percent_of_their_mean": 38}, "zero-point_change_eV": -0.16, "rates": {"100 °C": {"prefactor_THz": 2800.0, "log10_of_the_rate_per_second": {"r²SCAN": -2.6, "HSE06": -5.5, "DD-PBE0": -7.8, "HISS": -11.1, "HSE06, relaxed": -5.6}, "range_in_decades": 8.5}, "250 °C": {"prefactor_THz": 1400.0, "log10_of_the_rate_per_second": {"r²SCAN": 2.3, "HSE06": 0.2, "DD-PBE0": -1.5, "HISS": -3.8, "HSE06, relaxed": 0.1}, "range_in_decades": 6.0}, "400 °C": {"prefactor_THz": 1100.0, "log10_of_the_rate_per_second": {"r²SCAN": 5.0, "HSE06": 3.4, "DD-PBE0": 2.1, "HISS": 0.3, "HSE06, relaxed": 3.4}, "range_in_decades": 4.7}}, "notes": ["Its prefactor is unusually large, as the modes are much softer at the saddle. The harmonic rate may be too high, or another of its saddles may limit it."]}, {"hop": "the vacancy moves", "saddles_on_the_way": 8, "at_the_highest": "a rearrangement on the way", "film's_change": {"furthest_move": "O by 2.74 Å", "move_over_0.5_Å": "17 O, 4 Zn and 14 Ga", "bonds_broken": "13 Ga–O and 4 Zn–O", "bonds_made": "11 Ga–O and 5 Zn–O"}, "saddle": {"its_unstable_mode_moves_most": "Ga", "moving_O's_metals": "Ga at 1.81 Å (4 O), Ga at 1.83 Å (4 O)", "atoms_within_3.5_Å_of_the_moving_O_xyz": "O 0.00 0.00 0.00; Ga 1.78 0.29 -0.02; Ga -1.05 -1.49 0.17; O -2.45 -0.29 -0.21; Ga -2.03 1.34 0.50; O 1.91 2.11 0.54; O 2.61 -0.72 1.22; O -1.75 0.87 2.25; O -1.72 -1.92 1.91; O -0.70 -3.07 -0.67; O 2.98 0.21 -1.46", "imaginary_wavenumber_cm⁻¹": 121}, "end": {"metals_about_the_emptied_site": "Ga2Zn"}, "end_over_the_start_eV": {"r²SCAN": 0.76, "HSE06": 0.84, "DD-PBE0": 0.85, "HISS": 0.82, "HSE06, relaxed": 0.84}, "barrier_eV": {"r²SCAN": 1.54, "HSE06": 1.65, "DD-PBE0": 1.71, "HISS": 1.73, "HSE06, relaxed": 1.66}, "barrier's_range_across_methods": {"eV": 0.19, "percent_of_their_mean": 11}, "zero-point_change_eV": -0.06, "rates": {"100 °C": {"prefactor_THz": 59.0, "log10_of_the_rate_per_second": {"r²SCAN": -7.0, "HSE06": -8.6, "DD-PBE0": -9.3, "HISS": -9.5, "HSE06, relaxed": -8.6}, "range_in_decades": 2.6}, "250 °C": {"prefactor_THz": 50.0, "log10_of_the_rate_per_second": {"r²SCAN": -1.1, "HSE06": -2.2, "DD-PBE0": -2.8, "HISS": -2.9, "HSE06, relaxed": -2.3}, "range_in_decades": 1.8}, "400 °C": {"prefactor_THz": 47.0, "log10_of_the_rate_per_second": {"r²SCAN": 2.2, "HSE06": 1.3, "DD-PBE0": 0.9, "HISS": 0.7, "HSE06, relaxed": 1.3}, "range_in_decades": 1.4}}}]}, {"charge": "0", "start": {"vacant_O_site_in_the_perfect_film": {"its_metals_(and_how_many_O_each_has)": "Ga at 1.82 Å (4 O), Ga at 1.90 Å (4 O), Ga at 2.01 Å (6 O)", "Bader_charge_e": -1.31, "electron's_potential_energy_over_the_mean_at_O_eV": -0.2}, "trapped_electrons": {"of_the_highest_filled_level": "Ga with 3 O has 23% (and gains 0.72 e), Ga with 3 O has 16% (and gains 0.52 e)", "closest_of_those_metals": "Ga–Ga at 2.64 Å, against 3.17 in the perfect film"}}, "search": "12 relaxations at neighbouring places, 12 NEBs and 17 saddles", "ionising": "It can give electrons to the conduction band. In r²SCAN the lowest such way found has its top 2.18 eV over the start. That is only an upper bound, and has no rate, since the band lies well over its true edge at this k-point.", "hops": [{"hop": "the O about it rearrange, while its electrons stay on the same two metals", "saddles_on_the_way": 1, "film's_change": {"furthest_move": "O by 1.69 Å", "move_over_0.5_Å": "4 O and 2 Ga", "bonds_broken": "2 Ga–O", "bonds_made": "4 Ga–O"}, "saddle": {"its_unstable_mode_moves_most": "O", "moving_O's_metals": "Ga at 1.81 Å (3 O), Zn at 1.89 Å (4 O)", "atoms_within_3.5_Å_of_the_moving_O_xyz": "O 0.00 0.00 0.00; Ga 0.62 -1.70 -0.14; Zn -1.24 1.23 -0.71; Ga 1.41 0.41 -2.19; O -0.01 1.55 -2.28; O -0.81 -2.33 -1.32; Ga -1.70 0.45 2.29; O -1.72 2.03 1.12; O 0.05 -2.46 1.54; O 1.03 -1.20 -2.96; O 3.09 0.70 -1.32", "imaginary_wavenumber_cm⁻¹": 185}, "end": {"trapped_electrons": {"of_the_highest_filled_level": "Ga with 3 O has 17% (and gains 0.62 e), Ga with 3 O has 17% (and gains 0.62 e)", "closest_of_those_metals": "Ga–Ga at 2.45 Å, against 3.17 in the perfect film"}, "metals_about_the_emptied_site": "Ga2Zn"}, "end_over_the_start_eV": {"r²SCAN": 0.55, "HSE06": 0.58, "DD-PBE0": 0.61, "HISS": 0.65, "HSE06, relaxed": 0.59}, "barrier_eV": {"r²SCAN": 1.07, "HSE06": 1.16, "DD-PBE0": 1.21, "HISS": 1.31, "HSE06, relaxed": 1.16}, "barrier's_range_across_methods": {"eV": 0.24, "percent_of_their_mean": 20}, "zero-point_change_eV": -0.04, "rates": {"100 °C": {"prefactor_THz": 8.1, "log10_of_the_rate_per_second": {"r²SCAN": -1.6, "HSE06": -2.7, "DD-PBE0": -3.4, "HISS": -4.8, "HSE06, relaxed": -2.8}, "range_in_decades": 3.2}, "250 °C": {"prefactor_THz": 6.8, "log10_of_the_rate_per_second": {"r²SCAN": 2.5, "HSE06": 1.7, "DD-PBE0": 1.2, "HISS": 0.2, "HSE06, relaxed": 1.6}, "range_in_decades": 2.3}, "400 °C": {"prefactor_THz": 6.3, "log10_of_the_rate_per_second": {"r²SCAN": 4.8, "HSE06": 4.1, "DD-PBE0": 3.7, "HISS": 3.0, "HSE06, relaxed": 4.1}, "range_in_decades": 1.8}}}]}], "note_on_the_runs": "A run of rough relaxations has up to four, with the time of all and the steps of the longest.", "run_times": ["rough r²SCAN relaxations of a search, in our DFT code, 9 runs (173 atoms): 457 to 1,244 s each on 4 vCPUs (AMD EPYC, Intel Xeon).", "rough r²SCAN bands, with their saddles and descents, in our DFT code, 44 runs (173 atoms): 345 to 8,153 s each on 4 vCPUs (AMD EPYC, Intel Xeon).", "rough r²SCAN bands, with their saddles and descents, in our DFT code, 37 runs (173 atoms): 184 to 2,001 s each on 8 vCPUs (AMD EPYC, AMD EPYC 9755, Intel Xeon).", "rough r²SCAN bands, with their saddles and descents, in our DFT code, 6 runs (173 atoms): 24 to 64 s each on one H100.", "r²SCAN saddle search and single point, in our DFT code, 5 runs (173 atoms): 13 to 22 s each on one H100.", "r²SCAN saddle search and single point, in our DFT code (173 atoms): 294 s on 8 vCPUs (Intel Xeon).", "single points in HSE06, DD-PBE0, HISS, with the search for lower states, in our DFT code, 10 runs (173 atoms): 37 to 58 s each on one H100.", "HSE06 saddle search and single point, in our DFT code, 5 runs (173 atoms): 23 to 28 s each on one H100.", "r²SCAN relaxation and single point, in our DFT code (173 atoms): 258 s on 8 vCPUs (Intel Xeon).", "HSE06 relaxation and single point, in our DFT code, 5 runs (173 atoms): 21 to 32 s each on one H100.", "the whole cell's rough r²SCAN force constants, by finite differences, in our DFT code, 12 runs (173 atoms): 160 to 211 s each on one H100.", "r²SCAN relaxation and single point, in our DFT code, 4 runs (173 atoms): 12 to 19 s each on one H100.", "single points in r²SCAN, HSE06, DD-PBE0, HISS, with the search for lower states, in our DFT code, 9 runs (173 atoms): 45 to 65 s each on one H100."]}